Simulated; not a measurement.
{"material": "amorphous Mg₅₀Si₅₀ oxynitride with 7% N", "family": "silicate, aluminate and oxynitride glasses", "design": {"Al": 0, "Mg": 50, "Sr": 0, "La": 0, "Y": 0, "Sc": 0, "Ta": 0, "Ti": 0, "nitrogen": 7}, "nominal_atomic_percent": {"Mg": 20.41, "Si": 20.41, "O": 55.03, "N": 4.14}, "method": "One small cell of this glass, which a learned potential quenched from the melt. r²SCAN in the DFT code relaxed the atoms without spin, in a cell whose volume the potential had set, and HSE06 was run on the result. A gap lies between a cell's highest filled and lowest empty levels at Γ, so tail and defect states count. The formation energy is from the elements' crystals and O₂ and N₂ molecules, with no correction. The quench is many orders of magnitude faster than any real melt's, and the glass has no hydrogen or pores, so a deposited film may be denser or lighter. This composition may crystallise, unmix or lose nitrogen when it is really melted.", "check_against_measurements": "None of these values has been checked against measurements.", "atoms_in_the_cell": {"Mg": 16, "N": 2, "O": 45, "Si": 16}, "shows_crystalline_order": false, "formation_energy_ev_per_atom": -2.839, "r2scan_gap_ev": 3.866, "hse06_gap_ev": 4.884, "relaxation": {"converged": true, "steps": 5, "energy_change_ev": -0.066, "largest_force_left_ev_per_angstrom": 0.039}, "structure_from_the_learned_potential": {"cubic_cell_side_angstrom": 9.938, "positions_angstrom": {"Mg": [[5.067, 2.503, 8.711], [6.477, 5.093, 8.222], [5.92, 1.195, 3.281], [4.136, 3.205, 5.337], [8.773, 0.18, 6.278], [4.627, 8.615, 1.53], [1.89, 0.868, 4.167], [1.507, 3.255, 9.745], [6.637, 2.961, 1.115], [6.574, 5.365, 4.289], [1.452, 8.224, 6.118], [9.387, 3.166, 5.464], [8.473, 8.087, 4.03], [1.673, 4.823, 7.312], [6.731, 9.854, 8.857], [8.547, 2.453, 8.495]], "N": [[3.526, 4.59, 1.969], [4.716, 8.646, 5.976]], "O": [[0.858, 0.43, 9.862], [7.261, 9.057, 6.954], [2.873, 9.512, 1.537], [1.222, 7.822, 9.439], [5.805, 2.099, 4.998], [9.536, 5.342, 3.356], [2.243, 2.162, 1.323], [2.698, 0.55, 6.93], [6.329, 8.405, 0.424], [8.257, 4.362, 8.603], [3.106, 2.392, 3.768], [5.054, 0.654, 8.025], [0.753, 1.603, 5.617], [8.046, 1.997, 6.636], [0.787, 5.031, 9.132], [6.895, 7.27, 4.904], [0.555, 0.645, 2.541], [5.727, 3.511, 7.144], [3.376, 3.663, 9.326], [2.548, 9.018, 4.585], [6.088, 6.69, 7.371], [7.588, 4.088, 5.355], [2.692, 3.178, 6.65], [3.561, 8.595, 8.51], [8.411, 6.452, 0.128], [7.231, 4.307, 2.569], [4.109, 7.187, 3.289], [7.631, 1.355, 2.217], [4.632, 4.894, 4.429], [9.333, 2.754, 3.444], [4.935, 2.215, 1.845], [2.101, 5.721, 4.008], [3.473, 6.337, 9.791], [0.16, 7.332, 4.939], [0.263, 9.274, 7.412], [8.699, 0.148, 4.322], [8.668, 8.97, 9.553], [2.239, 6.717, 7.284], [0.451, 4.787, 5.795], [6.938, 1.878, 9.419], [8.356, 8.082, 2.173], [5.618, 4.571, 0.021], [0.714, 2.355, 8.122], [5.002, 9.469, 3.325], [9.356, 4.021, 1.049]], "Si": [[7.884, 7.927, 0.692], [0.587, 5.819, 4.572], [8.962, 1.129, 3.066], [0.279, 9.081, 9.015], [1.691, 0.567, 1.298], [3.503, 2.841, 2.255], [1.721, 1.897, 6.904], [8.814, 4.122, 2.617], [4.104, 8.582, 4.342], [3.592, 5.602, 3.41], [4.049, 9.59, 7.302], [2.624, 7.292, 8.755], [6.763, 2.877, 6.047], [6.303, 7.874, 6.335], [4.032, 4.845, 0.302], [9.206, 5.098, 9.671]]}}, "structure_relaxed_by_dft": {"cubic_cell_side_angstrom": 9.938, "positions_angstrom": {"Mg": [[5.104, 2.504, 8.705], [6.475, 5.109, 8.217], [5.923, 1.19, 3.289], [4.142, 3.218, 5.342], [8.749, 0.188, 6.288], [4.633, 8.63, 1.559], [1.883, 0.872, 4.175], [1.486, 3.291, 9.771], [6.638, 2.961, 1.119], [6.577, 5.377, 4.272], [1.46, 8.203, 6.118], [9.381, 3.174, 5.463], [8.486, 8.081, 4.03], [1.673, 4.824, 7.313], [6.722, 9.836, 8.859], [8.548, 2.468, 8.489]], "N": [[3.528, 4.585, 1.953], [4.711, 8.653, 5.979]], "O": [[0.847, 0.414, 9.857], [7.248, 9.063, 6.954], [2.876, 9.514, 1.528], [1.231, 7.813, 9.447], [5.81, 2.108, 4.998], [9.525, 5.349, 3.353], [2.235, 2.161, 1.313], [2.696, 0.552, 6.93], [6.333, 8.399, 0.439], [8.257, 4.37, 8.603], [3.097, 2.396, 3.767], [5.046, 0.648, 8.056], [0.753, 1.606, 5.635], [8.054, 2.019, 6.629], [0.785, 5.047, 9.132], [6.896, 7.286, 4.896], [0.559, 0.629, 2.533], [5.746, 3.513, 7.141], [3.345, 3.665, 9.308], [2.531, 9.016, 4.578], [6.069, 6.704, 7.373], [7.585, 4.104, 5.341], [2.697, 3.176, 6.654], [3.547, 8.597, 8.513], [8.396, 6.438, 0.17], [7.243, 4.3, 2.556], [4.117, 7.189, 3.288], [7.626, 1.339, 2.221], [4.636, 4.896, 4.413], [9.348, 2.745, 3.437], [4.93, 2.213, 1.846], [2.111, 5.724, 4.026], [3.487, 6.33, 9.771], [0.158, 7.318, 4.947], [0.254, 9.261, 7.415], [8.71, 0.15, 4.33], [8.664, 8.94, 9.543], [2.249, 6.707, 7.288], [0.464, 4.777, 5.788], [6.962, 1.866, 9.42], [8.375, 8.111, 2.179], [5.603, 4.534, 0.002], [0.718, 2.386, 8.129], [4.984, 9.477, 3.339], [9.375, 4.0, 1.036]], "Si": [[7.884, 7.93, 0.707], [0.584, 5.812, 4.564], [8.964, 1.118, 3.059], [0.276, 9.051, 9.016], [1.692, 0.561, 1.289], [3.5, 2.837, 2.26], [1.725, 1.904, 6.915], [8.826, 4.109, 2.6], [4.091, 8.594, 4.356], [3.593, 5.607, 3.401], [4.045, 9.594, 7.309], [2.629, 7.286, 8.751], [6.768, 2.894, 6.034], [6.301, 7.874, 6.332], [4.025, 4.833, 0.279], [9.203, 5.113, 9.666]]}}, "run_times": ["a learned potential's quench at 7 K/ps in LAMMPS, 4 melts to a run, 4 runs (397 to 401 atoms): 4,661 to 5,885 s each on 4 vCPUs (AMD EPYC).", "a learned potential's quench of 6 small cells in LAMMPS (83 atoms): 233 s on 4 vCPUs (AMD EPYC).", "r²SCAN relaxation, 6 runs (79 to 83 atoms): 23 to 38 s each on 16 vCPUs (AMD EPYC).", "r²SCAN single point, 6 runs (79 to 83 atoms): 5 to 12 s each on 16 vCPUs (AMD EPYC, Intel Xeon).", "HSE06 single point, 6 runs (79 to 83 atoms): 13 to 26 s each on 16 vCPUs (AMD EPYC, Intel Xeon)."]}